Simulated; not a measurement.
{"reaction": "MoO2Cl2 + HF → MoO(OH)Cl2F", "what": "Addition in the gas: the H–F bond of HF adds across Mo=O, with F going to Mo.", "about": "One reaction of two uncharged molecules in the gas. The first is a precursor for atomic layer or chemical vapour deposition, a fragment of one or the product of its earlier exchanges, and the other a co-reactant, etchant, by-product or radical that it may meet. Such reactions run where doses overlap, and are only analogues of those on a surface. The reaction was listed by rule, so the same pair may react faster in another way, and its molecules may never have been made. Each is taken as a monomer, though some, such as BH3 and many of Al's, dimerise. Formulas show which atoms are joined, and no multiple bonds.", "method": {"program": "PySCF 2.15.1, in Gaussian basis sets with density fitting. Elements beyond Kr have scalar-relativistic core potentials, and lighter ones no relativity.", "search": "The learned potential OrbMol-v2 searched each molecule's shapes, conformers and spins. It sought the path from random guesses with the bonds half made, and by drawing the free molecules together, and followed each saddle down on both sides. Isomers of one complex are taken to interconvert freely.", "structures": "The lowest few forms of each molecule and the lowest path's saddles were relaxed in ωB97X-D3(BJ), in def2-TZVP with def2-SVP on C and H. So were that path's intermediates, and the reactants' complex and the deepest one where the potential binds them by over 34 kJ/mol, in one whole spin. That functional also gave the harmonic vibrations (by finite differences), the dipoles, the Mayer bond orders and the Hirshfeld charges, whose free atoms are spherical, spin-restricted Hartree–Fock ones.", "energies": "Single points on those structures in def2-TZVPD, with no counterpoise correction. ωB97M-V is the main method, and each molecule has the spin that is lowest in it. Open shells are unrestricted, and so is a singlet saddle, pair's complex or molecule with a partly filled d shell, where ωB97X-D3(BJ) finds that lower. Those states were tested for stability only in that functional, from which the others start. The d⁰ molecules of Cr, Ru and Os were tested too, unless a doubt says otherwise, but are taken as open shells only where all four functionals prefer that by 8 kJ/mol or more, since exact exchange favours it. Other singlet molecules are restricted and untested. r²SCAN has no exact exchange, and usually puts barriers too low. Spin–orbit coupling is left out, but for the levels of free O, OH and halogen atoms, which are from separate first-order PBE0 runs in our DFT code.", "CCSD(T)": "On restricted Hartree–Fock orbitals with a frozen core, in def2-TZVPP, plus MP2's change on going to def2-QZVPP. It isn't extrapolated to a complete basis. Transition metals' outer s and p shells, and the d shells of Ga to Br and In to I, are correlated in these valence bases with no counterpoise correction, which overbinds their saddles and complexes (by up to 26 kJ/mol, or 39%, in a few tests in MP2).", "thermal_terms": "Ideal gases at 1 bar, of rigid rotors with unscaled harmonic vibrations, each in one conformer. The entropy of modes under about 100 cm⁻¹ is damped by Grimme's formula. All the methods share these terms.", "rates": "Transition-state theory from the free reactants over each saddle, with Eckart's tunnelling. That is in series with their meeting, as hard spheres 5 Å across, and with the products' parting, by detailed balance with such a meeting (or for a single product, with its falling apart at kT/h). They're forward rates, in the limit of high pressure, with any complex in a steady state. An error of 10 kJ/mol changes one eightfold at 300 °C. The shared entropies' error can be tenfold too, and isn't in the spread."}, "known_errors": ["Against measurements on small molecules, ωB97M-V missed three of our five marks. Its reaction enthalpies are off by 7 kJ/mol on average (8%) in 27 cases with no transition metal, which passed, and by 20 (24%) in 14 with one, which missed. Its 16 rates of abstraction are off threefold on average, which passed. Its 12 other rates are off twentyfold, and their changes between like cases by 106%, which missed. The worst are its only two of transition metals: Ti(NMe2)4 with NH3 is ten million times too slow, for no known reason, and Fe(CO)4 with H2, which changes spin, 20,000 times too fast. Its 20 activation energies are off by 7 kJ/mol (42%), which missed. In that order CCSD(T), which lacks that Ti case, is off by 6%, 16%, elevenfold, eightfold and 21%. Four more cases have no calculated rate. Nearly all the rates are of silanes and germanes, and none is of Mo, W, Ru, Rh or Ir, nor of an exchange between centres, a silylation, an addition to an oxo or a transfer of O.", "In 47 random cases with a rate, most of them small, a separate search from other random starts gave one over ten times higher in 1 (2%), by 300,000 times, and over ten times lower in 2.", "DFT refines only the potential's lowest saddle for a stage, unless that fails. "], "molecules": {"MoO2Cl2": {"spin": "singlet", "charges_e": ["Mo +0.89"], "dipole_D": 1.02, "symmetry_number": 2}, "HF": {"spin": "singlet", "reacting_bonds": ["H–F 0.93 Å, order 0.97"], "dipole_D": 1.9, "symmetry_number": 1}, "MoO(OH)Cl2F": {"spin": "singlet", "reacting_bonds": ["Mo–F 1.85 Å, order 0.90", "H–O 0.97 Å, order 0.93"], "charges_e": ["Mo +0.94"], "dipole_D": 2.74, "symmetry_number": 1}}, "the_parted_bond_in_the_product": "H–F 4.16 Å, order 0.00", "reaction_enthalpy_at_298_K_kJ_mol": {"ωB97M-V": -11.8, "PW6B95-D3(BJ)": -9.9, "PBE0-D3(BJ)": -11.4, "r²SCAN-D4": -28.0, "CCSD(T)": 13.9, "range": "41.9 kJ/mol, 279% of their mean size", "signs": "differ"}, "of_which_zero_point_kJ_mol": 8.6, "reaction_entropy_at_298_K_J_mol_K": -134.8, "ωB97M-V_reaction_free_energy_at_1_bar_kJ_mol": {"100 °C": 38.8, "200 °C": 52.7, "300 °C": 66.5, "400 °C": 80.2}, "paths": [{"whole_spin": "singlet", "tries": 192, "path": "The lowest found. A lower one may exist.", "stages": [{"saddle_between": "the reactants' complex and the product, by descents in DFT", "imaginary_mode_cm-1": "906i", "enthalpy_over_the_free_reactants_at_298_K_kJ_mol": {"ωB97M-V": 56.4, "PW6B95-D3(BJ)": 56.5, "PBE0-D3(BJ)": 53.2, "r²SCAN-D4": 38.2, "CCSD(T)": 67.6, "range": "29.4 kJ/mol, 54% of their mean size", "signs": "agree"}, "of_which_zero_point_kJ_mol": 0.7, "entropy_at_298_K_J_mol_K": -143.4, "parting": ["H–F 1.29 Å, order 0.33"], "forming": ["Mo–F 2.19 Å, order 0.43", "H–O 1.13 Å, order 0.59"], "charge_on_the_first_reactants_atoms_e": 0.16, "structure_Å": "Mo 0.00 0.00 0.00; Cl -0.72 0.61 2.02; Cl -1.59 -0.33 -1.52; O 1.55 0.66 -0.56; O 0.47 -1.55 0.29; F -0.16 2.12 -0.52; H 1.03 1.65 -0.69"}]}], "rates": {"°C": [100, 200, 300, 400], "log10_rate_constant_cm3_per_molecule_and_s": {"ωB97M-V": [-21.6, -19.9, -18.7, -17.9], "PW6B95-D3(BJ)": [-21.6, -19.9, -18.7, -17.9], "PBE0-D3(BJ)": [-21.1, -19.5, -18.4, -17.6], "r²SCAN-D4": [-19.0, -17.9, -17.0, -16.5], "CCSD(T)": [-23.2, -21.1, -19.7, -18.7], "range": [4.2, 3.2, 2.7, 2.2]}, "ωB97M-V_log10_chance_per_collision": [-12.3, -10.6, -9.5, -8.7], "ωB97M-V_limited_at_300_°C_by": "a saddle", "ωB97M-V_tunnelling_factor_at_the_highest_saddle": [1.8, 1.4, 1.3, 1.2]}, "doubts": ["A single product has to lose its energy in collisions, so at a reactor's low pressure the rate can be far lower, or the product may fall apart in another way."], "run_times": ["search over shapes, conformers and spins, with the learned potential OrbMol-v2, 3 runs (2 to 7 atoms): 12 to 44 s each on 4 vCPUs (AMD EPYC).", "ωB97X-D3(BJ) relaxations and vibrations, and single points in four functionals, in PySCF, 2 runs (5 to 7 atoms): 182 to 375 s each on 8 vCPUs (AMD EPYC, Intel Xeon).", "ωB97X-D3(BJ) relaxations and vibrations, and single points in four functionals, in PySCF (2 atoms): 10 s on 4 vCPUs (AMD EPYC).", "search for a reaction's path, with the learned potential OrbMol-v2, 2 runs (7 atoms): 107 to 158 s each on 16 vCPUs (Intel Xeon).", "ωB97X-D3(BJ) saddle search and vibrations, and single points in four functionals, in PySCF (7 atoms): 1,421 s on 8 vCPUs (AMD EPYC).", "CCSD(T) in a triple-zeta basis, and MP2 in that and a quadruple-zeta one, in PySCF, 3 runs (5 to 7 atoms): 304 to 1,113 s each on 8 vCPUs (AMD EPYC).", "CCSD(T) in a triple-zeta basis, and MP2 in that and a quadruple-zeta one, in PySCF (2 atoms): 4 s on 4 vCPUs (AMD EPYC)."]}